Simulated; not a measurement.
{"formula": "BaSi2P2", "space_group": "P4_2mc", "property": "infrared spectrum", "method": {"name": "r²SCAN, from the harmonic vibrations at Γ and the Born charges", "program": "dft", "known_error": "In our tests of r²SCAN on 200 measured infrared and Raman lines of 41 crystals, half of the frequencies were within 1.6% and nine in ten within 7%, soft ones worst, but no intensity was compared with a measurement."}, "notes": ["By symmetry, the optical modes are 9B1 + 5B2, seen in Raman spectra alone; 8A1 + 15E, seen in both Raman and infrared spectra; and 5A2, seen in neither.", "Only a few kinds of bond are examined in naming a mode's motion, so it may also stretch others.", "The lines are at their harmonic, transverse frequencies. Stability away from Γ wasn't calculated. Intensities are areas, averaged over directions and for a mole of the formula as it's written. A relative one has the largest as 100, and is null where symmetry forbids the line. Brackets give the direction of the field that is absorbed. Only the main shares of the kinetic energy are given."], "values": {"infrared_active_lines": 23, "strongest_line_cm-1": 455, "its_intensity_km_per_mol": 632, "total_intensity_km_per_mol": 1779, "highest_polar_longitudinal_frequency_cm-1": 480, "lines": [{"frequency_cm-1": 54, "symmetry": "E (⊥ c)", "relative_intensity": 0, "raman_active": true, "kinetic_energy": "Ba 99%"}, {"frequency_cm-1": 62, "symmetry": "A1 (∥ c)", "relative_intensity": 0, "raman_active": true, "kinetic_energy": "Ba 98%"}, {"frequency_cm-1": 64, "symmetry": "E (⊥ c)", "relative_intensity": 0, "raman_active": true, "kinetic_energy": "Ba 98%"}, {"frequency_cm-1": 79, "symmetry": "B1", "relative_intensity": null, "raman_active": true, "kinetic_energy": "Ba 99%"}, {"frequency_cm-1": 92, "symmetry": "E (⊥ c)", "relative_intensity": 19, "raman_active": true, "kinetic_energy": "Ba 51%, Si 28%, P 21%"}, {"frequency_cm-1": 95, "symmetry": "B1", "relative_intensity": null, "raman_active": true, "kinetic_energy": "Ba 93%"}, {"frequency_cm-1": 104, "symmetry": "A1 (∥ c)", "relative_intensity": 12, "raman_active": true, "kinetic_energy": "Ba 44%, Si 37%, P 19%"}, {"frequency_cm-1": 110, "symmetry": "E (⊥ c)", "relative_intensity": 13, "raman_active": true, "kinetic_energy": "Ba 84%"}, {"frequency_cm-1": 142, "symmetry": "E (⊥ c)", "relative_intensity": 0, "raman_active": true, "kinetic_energy": "P 64%, Si 35%"}, {"frequency_cm-1": 145, "symmetry": "B2", "relative_intensity": null, "raman_active": true, "kinetic_energy": "P 92%"}, {"frequency_cm-1": 148, "symmetry": "A2", "relative_intensity": null, "raman_active": false, "kinetic_energy": "P 61%, Si 39%"}, {"frequency_cm-1": 153, "symmetry": "E (⊥ c)", "relative_intensity": 5, "raman_active": true, "kinetic_energy": "P 51%, Si 48%"}, {"frequency_cm-1": 174, "symmetry": "A2", "relative_intensity": null, "raman_active": false, "kinetic_energy": "P 98%"}, {"frequency_cm-1": 177, "symmetry": "E (⊥ c)", "relative_intensity": 1, "raman_active": true, "kinetic_energy": "P 61%, Si 33%"}, {"frequency_cm-1": 180, "symmetry": "B2", "relative_intensity": null, "raman_active": true, "kinetic_energy": "P 68%, Si 32%"}, {"frequency_cm-1": 200, "symmetry": "E (⊥ c)", "relative_intensity": 18, "raman_active": true, "kinetic_energy": "P 66%, Si 30%"}, {"frequency_cm-1": 208, "symmetry": "B2", "relative_intensity": null, "raman_active": true, "kinetic_energy": "P 68%, Si 32%"}, {"frequency_cm-1": 208, "symmetry": "B1", "relative_intensity": null, "raman_active": true, "kinetic_energy": "Si 65%, P 28%"}, {"frequency_cm-1": 208, "symmetry": "A2", "relative_intensity": null, "raman_active": false, "kinetic_energy": "P 72%, Si 28%"}, {"frequency_cm-1": 217, "symmetry": "A1 (∥ c)", "relative_intensity": 29, "raman_active": true, "kinetic_energy": "P 84%"}, {"frequency_cm-1": 225, "symmetry": "B1", "relative_intensity": null, "raman_active": true, "kinetic_energy": "P 88%"}, {"frequency_cm-1": 235, "symmetry": "E (⊥ c)", "relative_intensity": 7, "raman_active": true, "kinetic_energy": "P 55%, Si 45%"}, {"frequency_cm-1": 241, "symmetry": "E (⊥ c)", "relative_intensity": 13, "raman_active": true, "kinetic_energy": "Si 57%, P 41%"}, {"frequency_cm-1": 266, "symmetry": "B1", "relative_intensity": null, "raman_active": true, "kinetic_energy": "P 57%, Si 42%"}, {"frequency_cm-1": 275, "symmetry": "A1 (∥ c)", "relative_intensity": 0, "raman_active": true, "kinetic_energy": "P 62%, Si 38%"}, {"frequency_cm-1": 300, "symmetry": "B1", "relative_intensity": null, "raman_active": true, "kinetic_energy": "Si 67%, P 33%", "motion": "stretches Si–Si"}, {"frequency_cm-1": 319, "symmetry": "A1 (∥ c)", "relative_intensity": 8, "raman_active": true, "kinetic_energy": "Si 82%, P 18%", "motion": "stretches Si–Si"}, {"frequency_cm-1": 359, "symmetry": "E (⊥ c)", "relative_intensity": 0, "raman_active": true, "kinetic_energy": "P 56%, Si 44%"}, {"frequency_cm-1": 392, "symmetry": "E (⊥ c)", "relative_intensity": 5, "raman_active": true, "kinetic_energy": "P 57%, Si 43%", "motion": "stretches Si–P"}, {"frequency_cm-1": 396, "symmetry": "B1", "relative_intensity": null, "raman_active": true, "kinetic_energy": "Si 64%, P 36%", "motion": "stretches Si–P and Si–Si"}, {"frequency_cm-1": 415, "symmetry": "A1 (∥ c)", "relative_intensity": 24, "raman_active": true, "kinetic_energy": "P 51%, Si 49%", "motion": "stretches Si–P"}, {"frequency_cm-1": 418, "symmetry": "A1 (∥ c)", "relative_intensity": 0, "raman_active": true, "kinetic_energy": "Si 68%, P 32%", "motion": "stretches Si–Si and Si–P"}, {"frequency_cm-1": 440, "symmetry": "B2", "relative_intensity": null, "raman_active": true, "kinetic_energy": "Si 59%, P 41%", "motion": "stretches Si–P"}, {"frequency_cm-1": 447, "symmetry": "E (⊥ c)", "relative_intensity": 14, "raman_active": true, "kinetic_energy": "Si 63%, P 37%", "motion": "stretches Si–P"}, {"frequency_cm-1": 447, "symmetry": "B1", "relative_intensity": null, "raman_active": true, "kinetic_energy": "Si 61%, P 39%", "motion": "stretches Si–P and Si–Si"}, {"frequency_cm-1": 449, "symmetry": "A2", "relative_intensity": null, "raman_active": false, "kinetic_energy": "Si 59%, P 41%", "motion": "stretches Si–P"}, {"frequency_cm-1": 455, "symmetry": "E (⊥ c)", "relative_intensity": 100, "raman_active": true, "kinetic_energy": "Si 62%, P 38%", "motion": "stretches Si–P"}, {"frequency_cm-1": 459, "symmetry": "A1 (∥ c)", "relative_intensity": 7, "raman_active": true, "kinetic_energy": "Si 90%", "motion": "stretches Si–Si"}, {"frequency_cm-1": 467, "symmetry": "B2", "relative_intensity": null, "raman_active": true, "kinetic_energy": "Si 68%, P 32%", "motion": "stretches Si–P"}, {"frequency_cm-1": 472, "symmetry": "A2", "relative_intensity": null, "raman_active": false, "kinetic_energy": "Si 73%, P 27%", "motion": "stretches Si–P"}, {"frequency_cm-1": 474, "symmetry": "B1", "relative_intensity": null, "raman_active": true, "kinetic_energy": "Si 84%, P 16%", "motion": "stretches Si–Si"}, {"frequency_cm-1": 479, "symmetry": "E (⊥ c)", "relative_intensity": 3, "raman_active": true, "kinetic_energy": "Si 80%, P 20%", "motion": "stretches Si–Si and Si–P"}]}, "structure": {"cell": {"a": 7.509, "c": 8.347}, "sites": [["Ba", "2a", 0, 0, 0], ["Ba", "2c", 0, 0.5, 0.0302], ["Si", "4e", 0.1671, 0.5, 0.6136], ["Si", "4e", 0.3347, 0.5, 0.3704], ["P", "8f", 0.2382, 0.257, 0.7578]], "relaxed_in": "r²SCAN", "starting_structure": "a guess, made by putting other elements into another crystal's structure, and relaxing or resizing it with learned potentials"}, "ground_state": {"method": "r²SCAN", "program": "dft", "energy_above_hull_meV_per_atom": 0, "magnetic_order": "none"}, "notes_on_the_results": {"notes": ["The Born charges, as means over directions and each element's atoms, are 3.10 for Ba, 1.00 for Si and −2.55 for P. A line's dipole needn't follow from the mean Born charges, since their principal values run from 2.00 to 3.59 for Ba and from 0.06 to 2.21 for Si.", "The remaining notes are on the crystal's structure and ground state.", "At its size, the gap in r²SCAN is typically 20 to 40% too narrow, by our tests, and can be under half the real one."]}, "run_times": {"this_property": ["r²SCAN DFPT Γ-point phonons, permittivity and Born charges with their ground state (20 atoms, 48 k-points, further k-points of its own for the field's response): 1.7 min on 16 vCPUs (AMD EPYC)."]}}